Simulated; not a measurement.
{"series": "Pairs of Ca on a site of Al with a defect on a site of N in wurtzite AlN, at the charge 0", "what_changes": "the partner", "about": "These values are gathered from the members' own records, and the series may have further members that aren't given here. A pair of members is compared in the methods that have both. The methods disagree on it if two put it in opposite orders, each by more than any stated margin, and it's otherwise too close to tell if one is within that margin. Signs are counted likewise. A percentage is null where the mean size is within the margin. Agreement between methods doesn't show that they're right.", "quantities": [{"quantity": "the relaxation volume, in Å³", "methods_and_checks": ["Plane-wave PAW DFT, from supercells' stresses, with each method on its own lattice. Against measurements, and as a share of their mean size, HSE06 missed the volumes of 12 dopants in Si, Ge, GaAs and diamond by 20% on average, the pressure shifts of 16 levels in Si, Ge, GaAs and InP by 19%, and the traceless dipoles of 6 defects in Si and diamond by 26%, with every clear sign right. Most of those levels' shifts are largely the band's own. No other host was checked, and so no oxide or nitride."], "members": [{"member": "C on a site of N", "HSE06": 14.5, "DD-r²SCAN": 14.7, "r²SCAN": 14.6}, {"member": "O on a site of N", "HSE06": 10.3, "DD-r²SCAN": 10.2, "r²SCAN": 10.3}, {"member": "S on a site of N", "HSE06": 23.9, "DD-r²SCAN": 23.9, "r²SCAN": 24.1}, {"member": "a vacancy of N", "HSE06": 8.7, "DD-r²SCAN": 8.8, "r²SCAN": 8.8}], "agreement": {"margin": 0.7, "all methods": {"on_each_member's_sign": {"agree": 4, "disagree": 0}, "on_each_pair's_order": {"agree": 6, "disagree": 0}}, "DD-r²SCAN against HSE06": {"on_each_member's_sign": {"agree": 4, "disagree": 0}, "on_each_pair's_order": {"agree": 6, "disagree": 0}, "mean_difference": 0.05, "mean_absolute_difference_as_percent_of_the_mean_size": 0.7, "mean_absolute_difference_in_changes_between_members_as_percent_of_their_mean_size": 2.0}, "r²SCAN against HSE06": {"on_each_member's_sign": {"agree": 4, "disagree": 0}, "on_each_pair's_order": {"agree": 6, "disagree": 0}, "mean_difference": 0.1, "mean_absolute_difference_as_percent_of_the_mean_size": 0.7, "mean_absolute_difference_in_changes_between_members_as_percent_of_their_mean_size": 1.2}}}]}